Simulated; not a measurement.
{"property": "wetting of a surface by a metal: the energies of its first pseudomorphic layers", "metal": "W", "substrate": "Nb(110)", "series": ["Whole layers on Nb(110), by the metal", "Whole layers of W, by the substrate"], "slab": "The slab was cut from the bulk crystal, and its lowest 2 atoms are held. Its cell has 8 atoms.", "method": "Plane-wave PAW DFT, with a dipole correction, a 17×15 k-mesh and 0.15 eV of Gaussian smearing, from which the energies are extrapolated to none. r²SCAN+rVV10 (cutoff 450 eV) chose the structures. PBEsol (420 eV), rev-vdW-DF2 (420 eV) and RPBE (420 eV) relaxed those again wherever they give a value, with no wider search. Each of these has its own lattice constant. In the DFT code each final energy had a search for lower electronic states with collinear spins, which doesn't try every magnetic order. There is no spin–orbit, zero-point or thermal term, and no vibrations were calculated. The free atom is in each method's lowest state, which needn't be the real atom's.", "search": "Each layer has one atom in the face's smallest cell. It was relaxed from each deep hollow of the best stack so far. Each method then relaxed the best again from a shifted start with no symmetry, while the other places may be saddles. The buried layer began as the first, with its atom and the substrate's top one swapped. The face's smallest cell allows nothing with a longer period, such as a slightly denser or looser layer, a dislocation, a ripple, or an alloy or antiferromagnetic order within a layer, any of which could lie lower. The clean face is unreconstructed too, which favours wetting where the real one reconstructs.", "definitions": "A layer's energy is the best stack's with it less the best without it, for each atom, over the unstrained bulk metal. If the first is negative, a whole layer is lower than large islands on this bare surface, so the metal wets it in equilibrium. If it's positive, this pseudomorphic layer alone doesn't wet.", "known_errors": "This method missed our own mark against measurements. In r²SCAN+rVV10 the first layer's sign gave the observed growth in 29 of 35 pairs, and wrongly said 'wets' in 1 and 'does not wet' in 5, while guessing that metals alone are wetted gets 29. Most of the latter misses are cobalt's. Real growth needn't be in equilibrium, and no nitride or carbide was among those pairs. On twelve of their own faces, metals' layers, which should be zero, were within 0.04 eV of it (about 1% of their cohesive energies). The smallest cell can hold a layer that isn't stable. Growing a stack layer by layer can miss a lower one. ", "layers'_energies_over_the_bulk_metal_eV": {"layer 1": {"r²SCAN+rVV10": 0.65, "PBEsol": 0.55, "rev-vdW-DF2": 0.52, "RPBE": 0.52}, "layer 2": {"r²SCAN+rVV10": 0.05, "PBEsol": 0.03, "rev-vdW-DF2": 0.04, "RPBE": 0.05}, "layer 3": {"r²SCAN+rVV10": 0.12, "PBEsol": 0.09, "rev-vdW-DF2": 0.09, "RPBE": 0.11}}, "agreement_on_the_sign": {"layer 1": "all 4 methods agree", "layer 2": "too close to tell, as a value is within 0.04 eV of zero", "layer 3": "all 4 methods agree"}, "first_layer's_change_of_the_surface_energy_J_per_m2": {"r²SCAN+rVV10": 1.35, "PBEsol": 1.17, "rev-vdW-DF2": 1.09, "RPBE": 1.07}, "first_layer's_binding_against_free_atoms_eV": {"r²SCAN+rVV10": 7.71, "PBEsol": 8.59, "rev-vdW-DF2": 8.21, "RPBE": 7.13}, "first_layer_buried_under_the_substrate's_top_layer_over_lying_on_it_eV": {"r²SCAN+rVV10": -0.61, "PBEsol": -0.55, "rev-vdW-DF2": -0.52, "RPBE": -0.51}, "free_atom's_unpaired_electrons": {"r²SCAN+rVV10": 6.0, "PBEsol": 6.0, "rev-vdW-DF2": 6.0, "RPBE": 6.0}, "bulk_metal_cohesive_energy_eV": {"r²SCAN+rVV10": 8.35, "PBEsol": 9.14, "rev-vdW-DF2": 8.73, "RPBE": 7.65}, "in_r²SCAN+rVV10": {"surface_cell_ang": [[2.852, 0.0], [1.902, 2.689]], "bulk_metal": "bcc, with a = 3.162 Å", "principal_strains_of_the_layers_percent": {"against its own bcc (110)": [4.2, 4.2]}, "clean_slab": {"work_function_eV": 4.68}, "with 1 layer": {"neighbours_beneath_from_the_first_layer_up": ["1 Nb at 2.66 Å and 1 Nb at 2.67 Å, and straight above Nb at a depth of 4.47 Å"], "bader_charges_from_the_first_layer_up_e": [-0.34], "Hirshfeld_moments_from_the_first_layer_up_muB": [0.0], "top_layer's_d_band_centre_within_-10_to_8_eV_of_the_Fermi_level_eV": 0.44, "work_function_eV": 4.84, "atoms_ang": ["Nb 0.000 0.000 2.000", "Nb 0.951 1.345 4.329", "Nb 0.000 0.000 6.654", "Nb 0.950 1.345 8.977", "Nb -0.001 0.001 11.310", "Nb 0.950 1.346 13.645", "Nb -0.002 0.002 15.942", "Nb 0.948 1.346 18.317", "W 1.898 2.689 20.412"]}, "with 2 layers": {"neighbours_beneath_from_the_first_layer_up": ["2 Nb at 2.79 Å and 2 Nb at 3.24 Å, and straight above Nb at a depth of 4.58 Å", "2 W at 2.61 Å, and straight above Nb at a depth of 4.29 Å"], "bader_charges_from_the_first_layer_up_e": [-0.19, -0.07], "Hirshfeld_moments_from_the_first_layer_up_muB": [0.0, 0.0], "top_layer's_d_band_centre_within_-10_to_8_eV_of_the_Fermi_level_eV": 0.22, "work_function_eV": 4.77, "atoms_ang": ["Nb 0.000 0.000 2.000", "Nb 0.951 1.345 4.329", "Nb 0.000 -0.001 6.649", "Nb 0.950 1.344 8.981", "Nb 0.000 0.000 11.299", "Nb 0.951 1.345 13.640", "Nb 0.000 0.001 15.961", "Nb 0.950 1.346 18.288", "W 1.901 2.691 20.544", "W 2.852 4.036 22.574"]}, "with 3 layers": {"neighbours_beneath_from_the_first_layer_up": ["2 Nb at 2.77 Å and 2 Nb at 3.22 Å, and straight above Nb at a depth of 4.58 Å", "2 W at 2.71 Å and 2 W at 3.17 Å, and straight above Nb at a depth of 4.38 Å", "2 W at 2.64 Å, and straight above W at a depth of 4.22 Å"], "bader_charges_from_the_first_layer_up_e": [-0.26, 0.06, -0.07], "Hirshfeld_moments_from_the_first_layer_up_muB": [0.0, 0.0, 0.0], "top_layer's_d_band_centre_within_-10_to_8_eV_of_the_Fermi_level_eV": 0.14, "work_function_eV": 4.76, "atoms_ang": ["Nb 0.000 0.000 2.000", "Nb 0.951 1.345 4.329", "Nb -0.002 0.000 6.652", "Nb 0.944 1.342 8.980", "Nb -0.014 -0.007 11.303", "Nb 0.931 1.333 13.638", "Nb -0.024 -0.015 15.954", "Nb 0.926 1.329 18.303", "W 1.876 2.673 20.529", "W 2.826 4.018 22.685", "W 3.777 5.363 24.749"]}, "with the buried layer": {"top_atoms_ang": ["Nb 0.952 1.330 13.629", "Nb 0.002 -0.016 15.952", "W 0.954 1.328 18.178", "Nb 1.905 2.672 20.314"]}}, "run_times": ["r²SCAN+rVV10 relaxation of a bulk metal in the DFT code, 2 runs (1 atoms): 9 to 10 s each on 8 vCPUs (AMD EPYC).", "r²SCAN+rVV10 relaxation of a clean slab (8 atoms): 112 s on 16 vCPUs (AMD EPYC).", "r²SCAN+rVV10 relaxation of whole layers, with the search for lower states, in the DFT code, 8 runs (9 to 11 atoms): 275 to 550 s each on 8 vCPUs (AMD EPYC).", "r²SCAN+rVV10 relaxation of whole layers from a shifted start, with no symmetry, in the DFT code, 4 runs (9 to 11 atoms): 101 to 213 s each on 8 vCPUs (AMD EPYC).", "PBEsol relaxation of a bulk metal in the DFT code, 2 runs (1 atoms): 8 s each on 8 vCPUs (AMD EPYC).", "PBEsol relaxation of a clean slab (8 atoms): 14 s on 16 vCPUs (AMD EPYC).", "PBEsol relaxation of whole layers, with the search for lower states, in the DFT code, 4 runs (9 to 11 atoms): 84 to 199 s each on 8 vCPUs (AMD EPYC, Intel Xeon).", "PBEsol relaxation of whole layers from a shifted start, with no symmetry, in the DFT code, 4 runs (9 to 11 atoms): 53 to 86 s each on 8 vCPUs (AMD EPYC).", "rev-vdW-DF2 relaxation of a bulk metal in the DFT code, 2 runs (1 atoms): 9 to 12 s each on 8 vCPUs (AMD EPYC).", "rev-vdW-DF2 relaxation of a clean slab (8 atoms): 19 s on 16 vCPUs (AMD EPYC).", "rev-vdW-DF2 relaxation of whole layers, with the search for lower states, in the DFT code, 4 runs (9 to 11 atoms): 118 to 224 s each on 8 vCPUs (AMD EPYC).", "rev-vdW-DF2 relaxation of whole layers from a shifted start, with no symmetry, in the DFT code, 4 runs (9 to 11 atoms): 60 to 94 s each on 8 vCPUs (AMD EPYC).", "RPBE relaxation of a bulk metal in the DFT code, 2 runs (1 atoms): 7 to 8 s each on 8 vCPUs (AMD EPYC).", "RPBE relaxation of a clean slab (8 atoms): 16 s on 16 vCPUs (AMD EPYC).", "RPBE relaxation of whole layers, with the search for lower states, in the DFT code, 4 runs (9 to 11 atoms): 142 to 160 s each on 8 vCPUs (AMD EPYC).", "RPBE relaxation of whole layers from a shifted start, with no symmetry, in the DFT code, 4 runs (9 to 11 atoms): 79 to 116 s each on 8 vCPUs (AMD EPYC).", "r²SCAN+rVV10 single point of a clean slab, with the search for lower states, in the DFT code (8 atoms): 85 s on 16 vCPUs (AMD EPYC).", "r²SCAN+rVV10 states of a free atom in the DFT code (1 atoms): 31 s on 8 vCPUs (AMD EPYC).", "PBEsol single point of a clean slab, with the search for lower states, in the DFT code (8 atoms): 44 s on 16 vCPUs (AMD EPYC).", "PBEsol states of a free atom in the DFT code (1 atoms): 13 s on 8 vCPUs (AMD EPYC).", "rev-vdW-DF2 single point of a clean slab, with the search for lower states, in the DFT code (8 atoms): 45 s on 16 vCPUs (AMD EPYC).", "rev-vdW-DF2 states of a free atom in the DFT code (1 atoms): 30 s on 8 vCPUs (AMD EPYC).", "RPBE single point of a clean slab, with the search for lower states, in the DFT code (8 atoms): 42 s on 16 vCPUs (AMD EPYC).", "RPBE states of a free atom in the DFT code (1 atoms): 13 s on 8 vCPUs (AMD EPYC)."]}